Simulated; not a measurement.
{"formula": "AgPdO3", "space_group": "Cmmm", "property": "plasma frequency and Fermi velocity", "method": {"name": "r²SCAN", "program": "The DFT code and BoltzTraP2 26.3.1", "known_error": "In our tests on 28 metals, its plasma frequencies missed the measured ones by 13% in the median and were mostly too high, most of all in the magnets Fe and FeSn, at 1.7 and 2.6 times the measured."}, "notes": ["BoltzTraP2 interpolated the bands from 300 irreducible k-points. The sums over the Fermi surface are at 300 K, without spin–orbit coupling. The plasma frequency is Drude's, unscreened. All electrons are taken to have one mean free path λ, which isn't calculated. Correlations that make electrons heavier are left out.", "These are the figures of the magnetic order that is given, and can change much with that order.", "The remaining notes are on the crystal's structure and ground state.", "Without a U, r²SCAN can turn an insulating oxide or halide with moments into a metal.", "r²SCAN can give a metal moments that are too large, or that the real one lacks, and can choose the wrong order."], "caution": "The crystal's structure or ground state is in some doubt; see the notes after the results.", "structure": {"cell": {"a": 7.269, "b": 10.447, "c": 3.099}, "sites": [["Ag", "2a", 0, 0, 0], ["Ag", "2b", 0.5, 0, 0], ["Pd", "4f", 0.25, 0.25, 0.5], ["O", "4j", 0, 0.165, 0.5], ["O", "8p", 0.2051, 0.3682, 0]], "relaxed_in": "r²SCAN", "starting_structure": "a guess, made by putting other elements into another crystal's structure, and relaxing or resizing it with learned potentials"}, "values": {"plasma_frequency_eV": 1.74, "rms_fermi_velocity_1e5_m_per_s": 1.79, "resistivity_times_mean_free_path_1e-16_ohm_m2": 32.0, "lowest_plasma_frequency_eV": 1.33, "highest_plasma_frequency_eV": 2.04, "resistivity_times_mean_free_path_along_best_axis_1e-16_ohm_m2": 25.4, "resistivity_times_mean_free_path_along_worst_axis_1e-16_ohm_m2": 43.6, "spin_polarisation_of_current_percent": -22}, "ground_state": {"method": "r²SCAN", "program": "dft", "energy_above_hull_meV_per_atom": 12, "magnetic_order": "ferromagnetic", "kind_of_order_is_decided_in_this_method": false}, "notes_on_the_results": {"notes": ["The plasma frequency is 2.04 eV along c, 1.77 along b and 1.33 along a, with a root mean square of 1.74.", "The resistivity times λ is 25.4 × 10⁻¹⁶ Ω m² along c, 31.9 along b and 43.6 along a, with a harmonic mean of 32.0.", "The mean plasma frequency is 1.08 eV for the majority spin and 1.36 eV for the minority spin, which add in squares. In these sums the two spins have 0.17 and 0.25 states per eV and atom, with root-mean-square velocities of 1.74 and 1.82 × 10⁵ m/s. With one relaxation time, the current's spin polarisation is 22%, in favour of the minority spin.", "The remaining notes are on the crystal's structure and ground state.", "The magnetic order is undecided, since the lowest states are too close to rank with confidence."]}, "run_times": {"this_property": ["r²SCAN single point with band energies, 3 runs (10 atoms, 768 k-points, spin-polarised): from 18 s (bands at 120 k-points) to 27 s (bands at 300 k-points) on 16 vCPUs (AMD EPYC), summing to 71 s.", "BoltzTraP2, band interpolation and Boltzmann transport, 2 runs (10 atoms, 7 bands): 4 s (120 irreducible k-points) and 4 s (300 irreducible k-points) on 4 vCPUs (AMD EPYC).", "Together these used 19 vCPU-minutes."]}}